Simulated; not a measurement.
{"series": "Adsorption of HfCl4 on AlN(10-10)", "what_changes": "how the surface is ended", "about": "These values are gathered from the members' own records, and the series may have further members that aren't given here. A pair of members is compared in the methods that have both. The methods disagree on it if two put it in opposite orders, each by more than any stated margin, and it's otherwise too close to tell if one is within that margin. Signs are counted likewise. A percentage is null where the mean size is within the margin. Agreement between methods doesn't show that they're right.", "quantities": [{"quantity": "adsorption energy, in eV", "methods_and_checks": ["Plane-wave PAW DFT, with one adsorbate in a periodic slab's cell. A learned potential proposed the poses, r²SCAN+rVV10 relaxed the best, and the other functionals took its lowest structure, which they relaxed again on metals and left as it was elsewhere, so another form may be lower in them. Each value is for the lowest structure found in which the adsorbate stays whole, counted from the clean slab and the free adsorbate, and is negative for binding. A member that reacted in every start, or in effect in its lowest structure, is missing. Reactions weren't searched for and no barrier was calculated, so a member with no remark on a lower product may be only metastable too. Members can also differ in their cell, as each one's coverage shows, and unlike surfaces in their slab's thickness and in how fully they're ended."], "members": [{"member": "bare AlN(10-10)", "note": "1.1 per nm²; Hf bonded to the surface's N at 2.08 Å; its class is unchecked against measurements", "r²SCAN+rVV10": -5.16, "rev-vdW-DF2": -4.7, "RPBE-D3": -4.64, "HSE06-D3": -5.66, "ωB97M-V": -5.31}, {"member": "AlN(10-10), with one F on each top Al and one H on each top N", "note": "1.1 per nm²; Hf bonded to the surface's F at 2.31 Å, hydrogen-bonded; its class is unchecked against measurements", "r²SCAN+rVV10": -1.39, "rev-vdW-DF2": -1.07, "RPBE-D3": -0.95, "HSE06-D3": -1.49, "ωB97M-V": -1.47}, {"member": "AlN(10-10), with one NH₂ on each top Al and one H on each top N", "note": "1.1 per nm²; Hf bonded to the surface's N at 2.33 Å, hydrogen-bonded; its class is unchecked against measurements", "r²SCAN+rVV10": -2.24, "rev-vdW-DF2": -1.87, "RPBE-D3": -1.98, "HSE06-D3": -2.46, "ωB97M-V": -2.4}, {"member": "AlN(10-10), with one OH on each top Al and one H on each top N", "note": "1.1 per nm²; Hf bonded to the surface's O at 2.23 Å, hydrogen-bonded; counted from a metastable form of the clean slab; its class is unchecked against measurements", "r²SCAN+rVV10": -2.44, "rev-vdW-DF2": -2.06, "RPBE-D3": -1.94, "HSE06-D3": -2.59, "ωB97M-V": -2.6}], "agreement": {"margin": 0.05, "all methods": {"on_each_member's_sign": {"agree": 4, "disagree": 0}, "on_each_pair's_order": {"agree": 5, "disagree": 0, "too_close_to_tell": 1}}, "rev-vdW-DF2 against r²SCAN+rVV10": {"on_each_member's_sign": {"agree": 4, "disagree": 0}, "on_each_pair's_order": {"agree": 6, "disagree": 0}, "mean_difference": 0.382, "mean_absolute_difference_as_percent_of_the_mean_size": 13.6, "mean_absolute_difference_in_changes_between_members_as_percent_of_their_mean_size": 3.7}, "RPBE-D3 against r²SCAN+rVV10": {"on_each_member's_sign": {"agree": 4, "disagree": 0}, "on_each_pair's_order": {"agree": 5, "disagree": 0, "too_close_to_tell": 1}, "mean_difference": 0.43, "mean_absolute_difference_as_percent_of_the_mean_size": 15.3, "mean_absolute_difference_in_changes_between_members_as_percent_of_their_mean_size": 7.3}, "HSE06-D3 against r²SCAN+rVV10": {"on_each_member's_sign": {"agree": 4, "disagree": 0}, "on_each_pair's_order": {"agree": 6, "disagree": 0}, "mean_difference": -0.242, "mean_absolute_difference_as_percent_of_the_mean_size": 8.6, "mean_absolute_difference_in_changes_between_members_as_percent_of_their_mean_size": 11.0}, "ωB97M-V against r²SCAN+rVV10": {"on_each_member's_sign": {"agree": 4, "disagree": 0}, "on_each_pair's_order": {"agree": 6, "disagree": 0}, "mean_difference": -0.137, "mean_absolute_difference_as_percent_of_the_mean_size": 4.9, "mean_absolute_difference_in_changes_between_members_as_percent_of_their_mean_size": 2.2}}}]}